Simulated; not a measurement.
{"series": "Thermal ALD on Mo(321) from MoO2Cl2", "what_changes": "the co-reactant", "about": "These values are gathered from the members' own records, and the series may have further members that aren't given here. A pair of members is compared in the methods that have both. The methods disagree on it if two put it in opposite orders, each by more than any stated margin, and it's otherwise too close to tell if one is within that margin. Signs are counted likewise. A percentage is null where the mean size is within the margin. Agreement between methods doesn't show that they're right.", "quantities": [{"quantity": "the lowest temperature at which the film grows, limited or not, in K", "methods_and_checks": ["Our own mean-field simulations of thermal ALD on one face of the film, every 25 °C from 50 to 650 °C, with rate constants from plane-wave DFT: rev-vdW-DF2's structures and vibrations, and each functional's single points. Doses are 10 Pa of the precursor for 2 s and 100 Pa of each co-reactant for 10 s. optB88-vdW is close kin to rev-vdW-DF2, and RPBE has no dispersion, which can give a molecule a false barrier to landing. The model has only the film's own surface and buries free carbon only where a quantity says so, so it can miss the decomposition that ends a real window. It assumes that by-products never return, so that an uphill cycle can run, that a dose of Si or B limits itself, and that just one layer of a compound film can react in a cycle, and mixes freely. It also assumes that H and a co-reactant's own species don't crowd the precursor's, though in DFT's layers they do. Many windows rest on that, so a note gives rev-vdW-DF2's value with shared crowding where it differs. Each cycle has its own list of steps, whose choice can change a carbon-bearing precursor's growth hundreds of times, and decide whether there is any. A full layer can jam, since a step's products need their whole size in it, which can give a false lack of growth. Growth can be very sensitive to those sizes: making one residue 7% smaller cut one cycle's a hundredfold, and giving fragments that differ only in H their own sizes, in place of one, moved some onsets by over 200 K, in several functionals alike. Growth counts as the film's where it's near its composition, the precursor doesn't go on depositing with its residues, and no one foreign solid stays favoured, with over one atom a nm² of its foreign elements on the face, through all the doses (in unlimited growth, the precursor's) of the last cycle, or of most of the last ones where they swing. One usually is after some dose, so a real film may be impure. Growth doesn't count as self-limited where a longer dose of the precursor, or of a co-reactant with Al or Zn, was found to raise the deposit steeply, to several layers. All four functionals put every checked deposition from a halide, a carbonyl or RuO4 too far uphill, by about half of its enthalpy's mean size, so a lack of growth, or etching, may be false even where they agree. This model missed our pass mark against published processes (70% of each outcome right, and temperatures within 50 K, better than guessing their median and 75% in order). So did an earlier version, whose cases guided its changes. It ran at its own doses, on flat faces, and is fitted to no case, but wasn't built blind to any. Growth counted, self-limited or not, at any temperature that the paper tried, unless one foreign solid stayed favoured. The figures are rev-vdW-DF2's. Its new cases are too few for a pass. Of 6 processes that grew the metal, it grew it in 3, but all of those are just old cases with one more dose. In 6 that grew an oxide or a nitride, it grew no metal, but nothing else either. For 7 precursors, its temperatures of decomposition were a mean 219 K from the published ones (42% of the absolute temperature; +162 K with its sign), or 120 K (23%; +40 K) if their carbon can become graphite, against 85 K for guessing their median. Many of the published ones are only upper bounds, and one is disputed. On the old cases, which are no test of the changes, it grew the metal in 19 of the 24 that did (RPBE in 4, and rev-vdW-DF2 in 2 if every adsorbate crowds every other), and wrongly in 3 of the 11 that didn't. It was off by 78 K (16%; +58 K) in 18 lowest reported temperatures of growth, against 47 K for guessing, and by 267 K (50%; +255 K) in 8 of decomposition, or 126 K (24%; +37 K) with graphite, against 86 K. Temperatures outside 50 to 650 °C count as those ends, and without graphite 9 of the 15 precursors didn't decompose below 650 °C. Most of the processes that grew the metal burn the ligands of Ru, Rh or Ir, and none confirms the model's growth from a chloride, or of a silicide or an aluminide. The model also missed our pass mark on published processes for Co, Cu, Ni, Pt, W and four nitrides, with no silicide or aluminide among them. They were listed beforehand, but the model was then changed after runs on closely related cycles, and a few weren't calculated. In rev-vdW-DF2 it grew the metal in 13 of 15 that did (7 if every adsorbate crowds every other, and 4 in RPBE), though two of those were only a Cu precursor's own decomposition. The count stayed at 13 until more of nitrogen's steps were added, which made it 14, but that came after these results had been seen, so the gain is no test. It grew the metal in just 2 of 12 more that had been set aside as poorer tests. It grew a conducting nitride in 2 of 10 that did, and only from 450 °C. Of 28 that gave an oxide, another nitride or nothing, it wrongly grew the conductor in 11 (4 with that crowding), and nothing in 14. With O₂ or O₃ as the only co-reactant, all 12 processes of Co, Cu, Ni and W really gave oxides, but it gave the metal in 7. It was off by a mean 122 K (23% of the absolute temperature; +89 K with its sign) in 11 lowest reported temperatures of growth, most of all on the nitrides, against 79 K for guessing their median. In 11 temperatures of decomposition, many only bounds and none on Cu or Ni, it was off by 264 K (51%; +264 K), or 135 K (26%; +84 K) with graphite, against 66 K. Those figures count as 650 °C the 2 that didn't grow below that, and the 7 that didn't decompose (1 with graphite)."], "members": [{"member": "Al(CH3)3", "note": "None up to 923 K in rev-vdW-DF2, r²SCAN+rVV10 and optB88-vdW. The cycles already deposit from 923 K in rev-vdW-DF2 (solid Al2O3) and 773 K in RPBE (solid Al2O3), and only the favouring of that solid keeps this from counting. How much of it would form wasn't calculated. In the model all sites are alike, and each fragment and top has the best place that was found, so on this face every site can act as the step's edge, and the terraces have no paths of their own. MoO3 leaves as fast as its vapour pressure in the model allows at 650 °C in rev-vdW-DF2. That rate is an upper bound, and the pressure can be several powers of ten off, so any etching, onset or end of growth there is unsure. In rev-vdW-DF2 at 50 to 75 °C the cycles leave over 1.5 units of adsorbed oxide on each nm². It's crowded by its footprint, a rough rule on which the growth can depend strongly. Near or below the simulated amounts of C* and O*, DFT's layers rebuild the face or react, so their saturation is unsure, and a real face may go on reacting.", "RPBE": 848.0}, {"member": "B2H6", "note": "None up to 923 K in rev-vdW-DF2, r²SCAN+rVV10, optB88-vdW and RPBE. In the model all sites are alike, and each fragment and top has the best place that was found, so on this face every site can act as the step's edge, and the terraces have no paths of their own. In rev-vdW-DF2 at 50 to 100 and 150 to 175 °C the cycles leave over 1.5 units of adsorbed oxide on each nm². It's crowded by its footprint, a rough rule on which the growth can depend strongly. Near or below the simulated amounts of B* and O*, DFT's layers rebuild the face or react, so their saturation is unsure, and a real face may go on reacting."}, {"member": "CH3OH", "note": "None up to 923 K in rev-vdW-DF2, r²SCAN+rVV10, optB88-vdW and RPBE. In the model all sites are alike, and each fragment and top has the best place that was found, so on this face every site can act as the step's edge, and the terraces have no paths of their own. Near or below the simulated amounts of O*, DFT's layers rebuild the face or react, so their saturation is unsure, and a real face may go on reacting."}, {"member": "H2", "note": "None up to 923 K in optB88-vdW and RPBE. The cycles already deposit from 773 K in rev-vdW-DF2 (solid MoO2) and 773 K in r²SCAN+rVV10 (solid MoO2), and only the favouring of that solid keeps this from counting. How much of it would form wasn't calculated. In the model all sites are alike, and each fragment and top has the best place that was found, so on this face every site can act as the step's edge, and the terraces have no paths of their own. MoOCl2 leaves as fast as its vapour pressure in the model allows at 350 °C in r²SCAN+rVV10. That rate is an upper bound, and the pressure can be several powers of ten off, so any etching, onset or end of growth there is unsure. Near or below the simulated amounts of O*, DFT's layers rebuild the face or react, so their saturation is unsure, and a real face may go on reacting.", "rev-vdW-DF2": 873.0, "r²SCAN+rVV10": 923.0}, {"member": "H2O", "note": "None up to 923 K in rev-vdW-DF2, r²SCAN+rVV10, optB88-vdW and RPBE. In the model all sites are alike, and each fragment and top has the best place that was found, so on this face every site can act as the step's edge, and the terraces have no paths of their own. Near or below the simulated amounts of O*, DFT's layers rebuild the face or react, so their saturation is unsure, and a real face may go on reacting."}, {"member": "HCOOH", "note": "None up to 923 K in rev-vdW-DF2, r²SCAN+rVV10, optB88-vdW and RPBE. In the model all sites are alike, and each fragment and top has the best place that was found, so on this face every site can act as the step's edge, and the terraces have no paths of their own. Near or below the simulated amounts of O*, DFT's layers rebuild the face or react, so their saturation is unsure, and a real face may go on reacting."}, {"member": "N2H4", "note": "None up to 923 K in rev-vdW-DF2, r²SCAN+rVV10, optB88-vdW and RPBE. In the model all sites are alike, and each fragment and top has the best place that was found, so on this face every site can act as the step's edge, and the terraces have no paths of their own. Near or below the simulated amounts of N* and O*, DFT's layers rebuild the face or react, so their saturation is unsure, and a real face may go on reacting."}, {"member": "NH3", "note": "None up to 923 K in rev-vdW-DF2, r²SCAN+rVV10, optB88-vdW and RPBE. In the model all sites are alike, and each fragment and top has the best place that was found, so on this face every site can act as the step's edge, and the terraces have no paths of their own. Near or below the simulated amounts of N* and O*, DFT's layers rebuild the face or react, so their saturation is unsure, and a real face may go on reacting."}, {"member": "O2", "note": "None up to 923 K in rev-vdW-DF2, r²SCAN+rVV10, optB88-vdW and RPBE. In the model all sites are alike, and each fragment and top has the best place that was found, so on this face every site can act as the step's edge, and the terraces have no paths of their own. Near or below the simulated amounts of O*, DFT's layers rebuild the face or react, so their saturation is unsure, and a real face may go on reacting."}, {"member": "O2 and then H2", "note": "None up to 923 K in optB88-vdW and RPBE. With shared crowding, none. The cycles already deposit from 823 K in rev-vdW-DF2 (solid MoO2) and 798 K in r²SCAN+rVV10 (solid MoO2), and only the favouring of that solid keeps this from counting. How much of it would form wasn't calculated. In the model all sites are alike, and each fragment and top has the best place that was found, so on this face every site can act as the step's edge, and the terraces have no paths of their own. MoO3 leaves as fast as its vapour pressure in the model allows at 350 °C in RPBE. That rate is an upper bound, and the pressure can be several powers of ten off, so any etching, onset or end of growth there is unsure. Up to 400 °C the film is etched as MoO3 in only some functionals (350 °C in RPBE), so that may be their error. At 350 °C that gas's vapour pressure is about 1e-16 Pa in rev-vdW-DF2, 1e-20 Pa in r²SCAN+rVV10, 1e-17 Pa in optB88-vdW and 1e-5 Pa in RPBE. Near or below the simulated amounts of O*, DFT's layers rebuild the face or react, so their saturation is unsure, and a real face may go on reacting.", "rev-vdW-DF2": 873.0, "r²SCAN+rVV10": 923.0}, {"member": "Si2H6", "note": "None up to 923 K in rev-vdW-DF2, r²SCAN+rVV10 and optB88-vdW. The cycles already deposit from 848 K in rev-vdW-DF2 (solid SiO2), 873 K in optB88-vdW (solid SiO2) and 723 K in RPBE (solid SiO2), and only the favouring of that solid keeps this from counting. How much of it would form wasn't calculated. In the model all sites are alike, and each fragment and top has the best place that was found, so on this face every site can act as the step's edge, and the terraces have no paths of their own. MoO3 or SiO leaves as fast as its vapour pressure in the model allows at 550 to 650 °C in rev-vdW-DF2; 550 to 650 °C in optB88-vdW; 425 to 525 °C in RPBE. That rate is an upper bound, and the pressure can be several powers of ten off, so any etching, onset or end of growth there is unsure. In rev-vdW-DF2 at 50 to 75 and 175 to 225 °C the cycles leave over 1.5 units of adsorbed oxide on each nm². It's crowded by its footprint, a rough rule on which the growth can depend strongly. Near or below the simulated amounts of O*, DFT's layers rebuild the face or react, so their saturation is unsure, and a real face may go on reacting.", "RPBE": 798.0}, {"member": "SiH4", "note": "None up to 923 K in rev-vdW-DF2, r²SCAN+rVV10 and optB88-vdW. The cycles already deposit from 848 K in rev-vdW-DF2 (solid SiO2), 873 K in optB88-vdW (solid SiO2) and 723 K in RPBE (solid SiO2), and only the favouring of that solid keeps this from counting. How much of it would form wasn't calculated. In the model all sites are alike, and each fragment and top has the best place that was found, so on this face every site can act as the step's edge, and the terraces have no paths of their own. MoO3 or SiO leaves as fast as its vapour pressure in the model allows at 550 to 650 °C in rev-vdW-DF2; 550 to 650 °C in optB88-vdW; 425 to 525 °C in RPBE. That rate is an upper bound, and the pressure can be several powers of ten off, so any etching, onset or end of growth there is unsure. In rev-vdW-DF2 at 50 to 75 and 175 to 225 °C the cycles leave over 1.5 units of adsorbed oxide on each nm². It's crowded by its footprint, a rough rule on which the growth can depend strongly. Near or below the simulated amounts of O*, DFT's layers rebuild the face or react, so their saturation is unsure, and a real face may go on reacting.", "RPBE": 798.0}], "agreement": {"margin": 25.0, "all methods but RPBE": {"on_each_member's_sign": {"agree": 2, "disagree": 0}, "on_each_pair's_order": {"agree": 0, "disagree": 0, "too_close_to_tell": 1}}, "all methods": {"on_each_member's_sign": {"agree": 2, "disagree": 0}, "on_each_pair's_order": {"agree": 0, "disagree": 0, "too_close_to_tell": 1}}, "r²SCAN+rVV10 against rev-vdW-DF2": {"on_each_member's_sign": {"agree": 2, "disagree": 0}, "on_each_pair's_order": {"agree": 0, "disagree": 0, "too_close_to_tell": 1}, "mean_difference": 50.0, "mean_absolute_difference_as_percent_of_the_mean_size": 5.7, "mean_absolute_difference_in_changes_between_members_as_percent_of_their_mean_size": null}}}, {"quantity": "the width of the film's window of self-limited growth up to 400 °C, in K (25 for each temperature in it)", "methods_and_checks": ["Our own mean-field simulations of thermal ALD on one face of the film, every 25 °C from 50 to 650 °C, with rate constants from plane-wave DFT: rev-vdW-DF2's structures and vibrations, and each functional's single points. Doses are 10 Pa of the precursor for 2 s and 100 Pa of each co-reactant for 10 s. optB88-vdW is close kin to rev-vdW-DF2, and RPBE has no dispersion, which can give a molecule a false barrier to landing. The model has only the film's own surface and buries free carbon only where a quantity says so, so it can miss the decomposition that ends a real window. It assumes that by-products never return, so that an uphill cycle can run, that a dose of Si or B limits itself, and that just one layer of a compound film can react in a cycle, and mixes freely. It also assumes that H and a co-reactant's own species don't crowd the precursor's, though in DFT's layers they do. Many windows rest on that, so a note gives rev-vdW-DF2's value with shared crowding where it differs. Each cycle has its own list of steps, whose choice can change a carbon-bearing precursor's growth hundreds of times, and decide whether there is any. A full layer can jam, since a step's products need their whole size in it, which can give a false lack of growth. Growth can be very sensitive to those sizes: making one residue 7% smaller cut one cycle's a hundredfold, and giving fragments that differ only in H their own sizes, in place of one, moved some onsets by over 200 K, in several functionals alike. Growth counts as the film's where it's near its composition, the precursor doesn't go on depositing with its residues, and no one foreign solid stays favoured, with over one atom a nm² of its foreign elements on the face, through all the doses (in unlimited growth, the precursor's) of the last cycle, or of most of the last ones where they swing. One usually is after some dose, so a real film may be impure. Growth doesn't count as self-limited where a longer dose of the precursor, or of a co-reactant with Al or Zn, was found to raise the deposit steeply, to several layers. All four functionals put every checked deposition from a halide, a carbonyl or RuO4 too far uphill, by about half of its enthalpy's mean size, so a lack of growth, or etching, may be false even where they agree. This model missed our pass mark against published processes (70% of each outcome right, and temperatures within 50 K, better than guessing their median and 75% in order). So did an earlier version, whose cases guided its changes. It ran at its own doses, on flat faces, and is fitted to no case, but wasn't built blind to any. Growth counted, self-limited or not, at any temperature that the paper tried, unless one foreign solid stayed favoured. The figures are rev-vdW-DF2's. Its new cases are too few for a pass. Of 6 processes that grew the metal, it grew it in 3, but all of those are just old cases with one more dose. In 6 that grew an oxide or a nitride, it grew no metal, but nothing else either. For 7 precursors, its temperatures of decomposition were a mean 219 K from the published ones (42% of the absolute temperature; +162 K with its sign), or 120 K (23%; +40 K) if their carbon can become graphite, against 85 K for guessing their median. Many of the published ones are only upper bounds, and one is disputed. On the old cases, which are no test of the changes, it grew the metal in 19 of the 24 that did (RPBE in 4, and rev-vdW-DF2 in 2 if every adsorbate crowds every other), and wrongly in 3 of the 11 that didn't. It was off by 78 K (16%; +58 K) in 18 lowest reported temperatures of growth, against 47 K for guessing, and by 267 K (50%; +255 K) in 8 of decomposition, or 126 K (24%; +37 K) with graphite, against 86 K. Temperatures outside 50 to 650 °C count as those ends, and without graphite 9 of the 15 precursors didn't decompose below 650 °C. Most of the processes that grew the metal burn the ligands of Ru, Rh or Ir, and none confirms the model's growth from a chloride, or of a silicide or an aluminide. The model also missed our pass mark on published processes for Co, Cu, Ni, Pt, W and four nitrides, with no silicide or aluminide among them. They were listed beforehand, but the model was then changed after runs on closely related cycles, and a few weren't calculated. In rev-vdW-DF2 it grew the metal in 13 of 15 that did (7 if every adsorbate crowds every other, and 4 in RPBE), though two of those were only a Cu precursor's own decomposition. The count stayed at 13 until more of nitrogen's steps were added, which made it 14, but that came after these results had been seen, so the gain is no test. It grew the metal in just 2 of 12 more that had been set aside as poorer tests. It grew a conducting nitride in 2 of 10 that did, and only from 450 °C. Of 28 that gave an oxide, another nitride or nothing, it wrongly grew the conductor in 11 (4 with that crowding), and nothing in 14. With O₂ or O₃ as the only co-reactant, all 12 processes of Co, Cu, Ni and W really gave oxides, but it gave the metal in 7. It was off by a mean 122 K (23% of the absolute temperature; +89 K with its sign) in 11 lowest reported temperatures of growth, most of all on the nitrides, against 79 K for guessing their median. In 11 temperatures of decomposition, many only bounds and none on Cu or Ni, it was off by 264 K (51%; +264 K), or 135 K (26%; +84 K) with graphite, against 66 K. Those figures count as 650 °C the 2 that didn't grow below that, and the 7 that didn't decompose (1 with graphite)."], "members": [{"member": "Al(CH3)3", "note": "In the model all sites are alike, and each fragment and top has the best place that was found, so on this face every site can act as the step's edge, and the terraces have no paths of their own. MoO3 leaves as fast as its vapour pressure in the model allows at 650 °C in rev-vdW-DF2. That rate is an upper bound, and the pressure can be several powers of ten off, so any etching, onset or end of growth there is unsure. In rev-vdW-DF2 at 50 to 75 °C the cycles leave over 1.5 units of adsorbed oxide on each nm². It's crowded by its footprint, a rough rule on which the growth can depend strongly. Near or below the simulated amounts of C* and O*, DFT's layers rebuild the face or react, so their saturation is unsure, and a real face may go on reacting.", "rev-vdW-DF2": 0.0, "r²SCAN+rVV10": 0.0, "optB88-vdW": 0.0, "RPBE": 0.0}, {"member": "B2H6", "note": "In the model all sites are alike, and each fragment and top has the best place that was found, so on this face every site can act as the step's edge, and the terraces have no paths of their own. In rev-vdW-DF2 at 50 to 100 and 150 to 175 °C the cycles leave over 1.5 units of adsorbed oxide on each nm². It's crowded by its footprint, a rough rule on which the growth can depend strongly. Near or below the simulated amounts of B* and O*, DFT's layers rebuild the face or react, so their saturation is unsure, and a real face may go on reacting.", "rev-vdW-DF2": 0.0, "r²SCAN+rVV10": 0.0, "optB88-vdW": 0.0, "RPBE": 0.0}, {"member": "CH3OH", "note": "In the model all sites are alike, and each fragment and top has the best place that was found, so on this face every site can act as the step's edge, and the terraces have no paths of their own. Near or below the simulated amounts of O*, DFT's layers rebuild the face or react, so their saturation is unsure, and a real face may go on reacting.", "rev-vdW-DF2": 0.0, "r²SCAN+rVV10": 0.0, "optB88-vdW": 0.0, "RPBE": 0.0}, {"member": "H2", "note": "In the model all sites are alike, and each fragment and top has the best place that was found, so on this face every site can act as the step's edge, and the terraces have no paths of their own. MoOCl2 leaves as fast as its vapour pressure in the model allows at 350 °C in r²SCAN+rVV10. That rate is an upper bound, and the pressure can be several powers of ten off, so any etching, onset or end of growth there is unsure. Near or below the simulated amounts of O*, DFT's layers rebuild the face or react, so their saturation is unsure, and a real face may go on reacting.", "rev-vdW-DF2": 0.0, "r²SCAN+rVV10": 0.0, "optB88-vdW": 0.0, "RPBE": 0.0}, {"member": "H2O", "note": "In the model all sites are alike, and each fragment and top has the best place that was found, so on this face every site can act as the step's edge, and the terraces have no paths of their own. Near or below the simulated amounts of O*, DFT's layers rebuild the face or react, so their saturation is unsure, and a real face may go on reacting.", "rev-vdW-DF2": 0.0, "r²SCAN+rVV10": 0.0, "optB88-vdW": 0.0, "RPBE": 0.0}, {"member": "HCOOH", "note": "In the model all sites are alike, and each fragment and top has the best place that was found, so on this face every site can act as the step's edge, and the terraces have no paths of their own. Near or below the simulated amounts of O*, DFT's layers rebuild the face or react, so their saturation is unsure, and a real face may go on reacting.", "rev-vdW-DF2": 0.0, "r²SCAN+rVV10": 0.0, "optB88-vdW": 0.0, "RPBE": 0.0}, {"member": "N2H4", "note": "In the model all sites are alike, and each fragment and top has the best place that was found, so on this face every site can act as the step's edge, and the terraces have no paths of their own. Near or below the simulated amounts of N* and O*, DFT's layers rebuild the face or react, so their saturation is unsure, and a real face may go on reacting.", "rev-vdW-DF2": 0.0, "r²SCAN+rVV10": 0.0, "optB88-vdW": 0.0, "RPBE": 0.0}, {"member": "NH3", "note": "In the model all sites are alike, and each fragment and top has the best place that was found, so on this face every site can act as the step's edge, and the terraces have no paths of their own. Near or below the simulated amounts of N* and O*, DFT's layers rebuild the face or react, so their saturation is unsure, and a real face may go on reacting.", "rev-vdW-DF2": 0.0, "r²SCAN+rVV10": 0.0, "optB88-vdW": 0.0, "RPBE": 0.0}, {"member": "O2", "note": "In the model all sites are alike, and each fragment and top has the best place that was found, so on this face every site can act as the step's edge, and the terraces have no paths of their own. Near or below the simulated amounts of O*, DFT's layers rebuild the face or react, so their saturation is unsure, and a real face may go on reacting.", "rev-vdW-DF2": 0.0, "r²SCAN+rVV10": 0.0, "optB88-vdW": 0.0, "RPBE": 0.0}, {"member": "O2 and then H2", "note": "In the model all sites are alike, and each fragment and top has the best place that was found, so on this face every site can act as the step's edge, and the terraces have no paths of their own. MoO3 leaves as fast as its vapour pressure in the model allows at 350 °C in RPBE. That rate is an upper bound, and the pressure can be several powers of ten off, so any etching, onset or end of growth there is unsure. Up to 400 °C the film is etched as MoO3 in only some functionals (350 °C in RPBE), so that may be their error. At 350 °C that gas's vapour pressure is about 1e-16 Pa in rev-vdW-DF2, 1e-20 Pa in r²SCAN+rVV10, 1e-17 Pa in optB88-vdW and 1e-5 Pa in RPBE. Near or below the simulated amounts of O*, DFT's layers rebuild the face or react, so their saturation is unsure, and a real face may go on reacting.", "rev-vdW-DF2": 0.0, "r²SCAN+rVV10": 0.0, "optB88-vdW": 0.0, "RPBE": 0.0}, {"member": "Si2H6", "note": "In the model all sites are alike, and each fragment and top has the best place that was found, so on this face every site can act as the step's edge, and the terraces have no paths of their own. MoO3 or SiO leaves as fast as its vapour pressure in the model allows at 550 to 650 °C in rev-vdW-DF2; 550 to 650 °C in optB88-vdW; 425 to 525 °C in RPBE. That rate is an upper bound, and the pressure can be several powers of ten off, so any etching, onset or end of growth there is unsure. In rev-vdW-DF2 at 50 to 75 and 175 to 225 °C the cycles leave over 1.5 units of adsorbed oxide on each nm². It's crowded by its footprint, a rough rule on which the growth can depend strongly. Near or below the simulated amounts of O*, DFT's layers rebuild the face or react, so their saturation is unsure, and a real face may go on reacting.", "rev-vdW-DF2": 0.0, "r²SCAN+rVV10": 0.0, "optB88-vdW": 0.0, "RPBE": 0.0}, {"member": "SiH4", "note": "In the model all sites are alike, and each fragment and top has the best place that was found, so on this face every site can act as the step's edge, and the terraces have no paths of their own. MoO3 or SiO leaves as fast as its vapour pressure in the model allows at 550 to 650 °C in rev-vdW-DF2; 550 to 650 °C in optB88-vdW; 425 to 525 °C in RPBE. That rate is an upper bound, and the pressure can be several powers of ten off, so any etching, onset or end of growth there is unsure. In rev-vdW-DF2 at 50 to 75 and 175 to 225 °C the cycles leave over 1.5 units of adsorbed oxide on each nm². It's crowded by its footprint, a rough rule on which the growth can depend strongly. Near or below the simulated amounts of O*, DFT's layers rebuild the face or react, so their saturation is unsure, and a real face may go on reacting.", "rev-vdW-DF2": 0.0, "r²SCAN+rVV10": 0.0, "optB88-vdW": 0.0, "RPBE": 0.0}], "agreement": {"margin": 25.0, "all methods but RPBE": {"on_each_member's_sign": {"agree": 0, "disagree": 0, "too_close_to_tell": 12}, "on_each_pair's_order": {"agree": 0, "disagree": 0, "too_close_to_tell": 66}}, "all methods": {"on_each_member's_sign": {"agree": 0, "disagree": 0, "too_close_to_tell": 12}, "on_each_pair's_order": {"agree": 0, "disagree": 0, "too_close_to_tell": 66}}, "r²SCAN+rVV10 against rev-vdW-DF2": {"on_each_member's_sign": {"agree": 0, "disagree": 0, "too_close_to_tell": 12}, "on_each_pair's_order": {"agree": 0, "disagree": 0, "too_close_to_tell": 66}, "mean_difference": 0.0, "mean_absolute_difference_as_percent_of_the_mean_size": null, "mean_absolute_difference_in_changes_between_members_as_percent_of_their_mean_size": null}, "optB88-vdW against rev-vdW-DF2": {"on_each_member's_sign": {"agree": 0, "disagree": 0, "too_close_to_tell": 12}, "on_each_pair's_order": {"agree": 0, "disagree": 0, "too_close_to_tell": 66}, "mean_difference": 0.0, "mean_absolute_difference_as_percent_of_the_mean_size": null, "mean_absolute_difference_in_changes_between_members_as_percent_of_their_mean_size": null}, "RPBE against rev-vdW-DF2": {"on_each_member's_sign": {"agree": 0, "disagree": 0, "too_close_to_tell": 12}, "on_each_pair's_order": {"agree": 0, "disagree": 0, "too_close_to_tell": 66}, "mean_difference": 0.0, "mean_absolute_difference_as_percent_of_the_mean_size": null, "mean_absolute_difference_in_changes_between_members_as_percent_of_their_mean_size": null}}}]}